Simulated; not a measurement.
{"formula": "Ba2SnTe2S2", "space_group": "P2_1/m", "property": "lattice thermal conductivity", "of": {"temperature_K": 300}, "method": {"name": "the phonons' Boltzmann equation with three-phonon, four-phonon and isotope scattering, and wave-like tunnelling between branches, on forces from r²SCAN+rVV10", "program": "The DFT code, phono3py 4.13 and FourPhonon 1.3, with our own scripts for the force constants", "known_error": "In our test of r²SCAN near 300 K on 44 crystals that are bonded in three dimensions, it lay typically 13% above single crystals' measured values and 50% above polycrystals', and one in ten was off by a factor of 2."}, "notes": ["Te and S are ordered here on sites with like surroundings, over which a real sample may mix them at random. The conductivity is the ordered model's. Scattering by disorder is left out, so the disordered alloy's may be several times lower, above all where it mixes unlike masses.", "The conductivity is a mean over directions, for the perfect lattice as it is at 0 K, whether or not that survives to this temperature.", "The force constants were fitted to the forces in 100 randomly displaced supercells, with Born charges found by perturbation theory with r²SCAN.", "The strongest bonds set the cubic forces' share, which says little of a loosely held atom.", "The carriers' medians are weighted by the heat that each mode carries, and that of the free path needn't be the product of the other two. These medians follow whichever modes still carry the heat, so more scattering can raise them.", "Branches are counted from the lowest at each wavevector.", "The phonons' mesh has 567 wavevectors, and a listed mode's share of the heat is that of all its equivalent wavevectors together. The modes nearest Γ also stand for the longer waves that the mesh misses, so their shares, and those of the lowest frequencies, depend on the mesh. The four-phonon rates are sampled at random, so the lifetime and share of a mode that is scattered mostly that way can be far off.", "Tunnelling between branches is in the conductivity, and is left out of the shares of the heat and of the medians.", "An element's sites are numbered in the order in which the structure lists them.", "Wavevectors q are in the reciprocal axes of the conventional cell.", "The values leave out spin–orbit coupling.", "The remaining notes are on the crystal's structure and ground state.", "Without spin–orbit coupling, a narrow gap in r²SCAN+rVV10 of a compound of Sb, Te, Hg or Tl can be too wide as well as too narrow."], "structure": {"cell": {"a": 7.555, "b": 7.127, "c": 9.043, "beta": 107.29}, "sites": [["Ba", "2e", 0.1939, 0.25, 0.0459], ["Ba", "2e", 0.2152, 0.25, 0.5581], ["Sn", "2e", 0.7649, 0.25, 0.6876], ["Te", "2e", 0.5903, 0.25, 0.3791], ["Te", "2e", 0.6083, 0.25, 0.921], ["S", "4f", 0.0124, 0.0034, 0.2582]], "relaxed_in": "r²SCAN+rVV10", "starting_structure": "a guess, made by putting other elements into another crystal's structure, and relaxing or resizing it with learned potentials"}, "values": {"conductivity_W_per_m_K": 0.77, "conductivity_by_axis_W_per_m_K": {"a": 0.71, "b": 0.78, "c": 0.78}, "principal_conductivities_W_per_m_K": [0.7, 0.78, 0.82], "isotopically_pure_conductivity_W_per_m_K": 0.78, "conductivity_in_100_nm_grains_W_per_m_K": 0.62, "conductivity_by_axis_within_one_100_nm_grain_W_per_m_K": {"a": 0.54, "b": 0.68, "c": 0.63}, "frequency_below_which_heat_is_carried_in_100_nm_grains_cm-1": {"50%": 32, "90%": 108}, "percent_of_heat_by_the_lowest_three_branches_in_100_nm_grains": 61, "lattice_thermal_diffusivity_mm2_per_s": 0.64, "isochoric_heat_capacity_MJ_per_m3_K": 1.19, "heat_carriers": {"median_free_path_nm": 14, "median_speed_km_per_s": 1.6, "median_lifetime_ps": 7.8, "percent_of_heat_capacity_that_carries_half_the_heat": 1.0}, "frequency_below_which_heat_is_carried_cm-1": {"50%": 27, "90%": 91}, "percent_of_heat_by_frequency_cm-1": {"0 to 20": 34, "20 to 40": 36, "40 to 60": 11, "60 to 80": 6, "80 to 100": 4, "100 to 120": 1, "120 to 140": 0, "140 to 160": 0, "160 to 180": 1, "180 to 200": 1, "over 200": 5}, "percent_of_heat_by_branch": {"1": 28, "2": 20, "3": 20, "4": 3, "5": 2, "6": 2, "7 to 42": 25}, "modes_that_carry_the_most_heat": [{"branch": 3, "at": "q = (1/9, 0, 0)", "equivalent_wavevectors": 2, "frequency_cm-1": 15, "speed_km_per_s": 2.9, "lifetime_ps": 64, "percent_of_heat": 4.5}, {"branch": 1, "at": "q = (1/9, 0, −1/7)", "equivalent_wavevectors": 2, "frequency_cm-1": 10, "speed_km_per_s": 1.9, "lifetime_ps": 70, "percent_of_heat": 2.3}, {"branch": 3, "at": "q = (0, 0, 1/7)", "equivalent_wavevectors": 2, "frequency_cm-1": 19, "speed_km_per_s": 3.4, "lifetime_ps": 20, "percent_of_heat": 2.1}, {"branch": 2, "at": "q = (0, 0, 1/7)", "equivalent_wavevectors": 2, "frequency_cm-1": 10, "speed_km_per_s": 2.4, "lifetime_ps": 36, "percent_of_heat": 1.8}, {"branch": 2, "at": "q = (0, 1/9, 0)", "equivalent_wavevectors": 2, "frequency_cm-1": 10, "speed_km_per_s": 1.9, "lifetime_ps": 49, "percent_of_heat": 1.5}, {"branch": 3, "at": "q = (0, 1/9, 1/7)", "equivalent_wavevectors": 4, "frequency_cm-1": 24, "speed_km_per_s": 2.9, "lifetime_ps": 12, "percent_of_heat": 1.5}, {"branch": 3, "at": "q = (1/9, 0, −1/7)", "equivalent_wavevectors": 2, "frequency_cm-1": 21, "speed_km_per_s": 3.2, "lifetime_ps": 15, "percent_of_heat": 1.4}, {"branch": 3, "at": "q = (1/9, 1/9, 0)", "equivalent_wavevectors": 4, "frequency_cm-1": 21, "speed_km_per_s": 2.8, "lifetime_ps": 12, "percent_of_heat": 1.3}], "heat_capacity_weighted_anharmonic_linewidth_percent_of_frequency": 3.2, "cubic_forces_at_classical_thermal_displacements_percent_of_harmonic": 20, "four_phonon_percent_of_heat_carrying_phonons_scattering": 16, "tunnelling_percent_of_conductivity": 14}, "ground_state": {"method": "r²SCAN+rVV10", "program": "dft", "energy_above_hull_meV_per_atom": 0, "magnetic_order": "none"}, "notes_on_the_results": {"notes": ["The direction of the lowest principal value lies 15° from a.", "The conductivity would be 21% higher without four-phonon scattering, and unchanged in the relaxation-time approximation.", "Our own correction for the longest sound waves, which phono3py's mesh samples poorly, gives 11% of the conductivity.", "The grains' walls are taken to scatter every phonon. The conductivity in grains includes 0.11 W/(m K) of tunnelling, which was calculated again with the walls' scattering added to the modes' widths. The values by axis within one grain include tunnelling.", "Tunnelling isn't calculated again for the mean values without four-phonon scattering and with one isotope of each element, but is held at 0.11 W/(m K).", "By the fitted force constants, the lowest optical mode at Γ is 38 cm⁻¹, moving the atoms mostly along b, with 76% of its kinetic energy on Te (74% on Te1) and 19% on Ba (19% on Ba1); and the lowest mode of the waves that double the cell, at q = (1/2, 0, 1/2), is 22 cm⁻¹, with 41% of its kinetic energy on Te (22% on Te1 and 18% on Te2), 34% on Ba (20% on Ba1 and 13% on Ba2) and 19% on Sn. Under 40 cm⁻¹ the fit can be off by tens of cm⁻¹, and can hide a weak instability. A mode can be low because its atoms are heavy, so these shares needn't show which atom is held most loosely.", "A separate calculation of its harmonic spectrum, by frozen waves, found no imaginary mode at its own wavevectors."]}, "run_times": {"this_property": ["Drawing of randomly displaced supercells: 1 s on 4 vCPUs (AMD EPYC).", "r²SCAN+rVV10 single point, 104 runs: from 8 s (42 atoms, 4 k-points) to 31 s (70 atoms, 9 k-points) on 16 vCPUs, summing to 29 min.", "r²SCAN DFPT permittivity and Born charges with their ground state (14 atoms, 60 k-points, further k-points of its own for the field's response): 1.7 min on 16 vCPUs (AMD EPYC).", "phono3py and FourPhonon, phonon Boltzmann transport with three-phonon scattering and randomly sampled four-phonon processes, after a fit of force constants to given forces (14 atoms, 567 three-phonon q-points): 5.0 min on 16 vCPUs (AMD EPYC).", "Together these used 9.4 vCPU-hours."]}}